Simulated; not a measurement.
{"formula": "CaAgAu", "space_group": "Pnma", "property": "orbital make-up of the electronic states", "method": {"name": "r²SCAN, with Löwdin's projections of the states", "program": "our DFT code", "known_error": "In our tests on 61 crystals, our DFT code and VASP agreed within 0.05 eV on a centre and 1 point on a share nine times in ten, but another choice of orbitals often changes a share by 10 to 60% of itself, and typically moves a centre by 0.1 eV, or by 0.3 for an early metal's d and 0.7 for a metal's p."}, "notes": ["Our DFT code projects the states on free atoms' orbitals, made orthogonal by Löwdin's method, and our own script averages over energy, so counts and shares are approximate.", "A shell's centre is the mean energy of the middle 80% of its filled states, over all its element's atoms, and its marks are the means around their 10% and 90% points. Its count includes its share of the bonds, so a formally empty shell has one too.", "Energies are from the Fermi level, and states are counted down to −12 eV. A shell may have gaps between its marks, so its centre is a mean and needn't be a level. Weight in a distant band can pull a mark far out, and the centre too.", "Densities of states are of both spins, and are converged to about 5%, except beside narrow peaks and in dips. Those at the Fermi level are averaged over about 0.1 eV, so beside a steep edge they take in its tail.", "The empty d shell of Ca is projected on for the shares, and not for the counts.", "The d shell of Ca is wide enough to take in part of the neighbours' states, so its weight at the Fermi level can be too high.", "These states are calculated without spin–orbit coupling, which would split Au 5d."], "caution": "Some of these results are doubtful; see the notes after them.", "structure": {"cell": {"a": 7.28, "b": 4.283, "c": 8.611}, "sites": [["Ca", "4c", 0.0454, 0.25, 0.1869], ["Ag", "4c", 0.1343, 0.25, 0.562], ["Au", "4c", 0.2469, 0.25, 0.8752]], "relaxed_in": "r²SCAN", "starting_structure": "a guess, made by putting other elements into another crystal's structure, and relaxing or resizing it with learned potentials"}, "values": {"filled_shells": {"Ag 4d": {"electrons_per_atom": 9.9, "centre_eV": -4.79, "lower_mark_eV": -5.9, "upper_mark_eV": -3.5}, "Au 5d": {"electrons_per_atom": 9.8, "centre_eV": -4.75, "lower_mark_eV": -5.7, "upper_mark_eV": -3.6}}, "states_at_the_fermi_level_per_eV_per_atom": 0.36, "mean_states_per_eV_per_atom_in_ranges_from_the_fermi_level": {"−1.5 to 0 eV": 0.29, "−0.3 to 0 eV": 0.35, "0 to 0.3 eV": 0.39, "0 to 1.5 eV": 0.46}, "shares_at_the_fermi_level_percent": {"Ca 3d": 30, "Au 5d": 3, "Ag 4d": 3, "the rest": 64}, "states_at_the_fermi_level_per_eV_per_atom_of_its_element": {"Ca 3d": 0.32, "Ag 4d": 0.029, "Au 5d": 0.037}}, "ground_state": {"method": "r²SCAN", "program": "our DFT code", "energy_above_hull_meV_per_atom": 0, "magnetic_order": "none"}, "notes_on_the_results": {"notes": ["Within 1.5 eV of the Fermi level the density of states, per eV and atom and averaged over about 0.1 eV, is highest (0.71) at the upper end of that range. Within 1.5 eV of the Fermi level it is lowest (0.23) at −0.95 eV.", "The rest of the states lies in shells that aren't named, such as most elements' outer s, or in no orbital, as between the atoms. At the Fermi level it is so large that the named shells are a poor description. Most metals' empty p shells aren't projected on, so their neighbours' counts and shares take in part of that weight.", "The remaining notes are on the crystal's structure and ground state.", "Learned potentials relaxed some other structures of this formula and put them higher, and DFT didn't calculate them, so one may still be lower."]}, "run_times": {"this_property": ["Our DFT code, r²SCAN single point with density of states, 2 runs (12 atoms, 160 k-points, 1,080-point k-mesh for the density of states): 28 to 46 s each on 16 vCPUs (AMD EPYC).", "Of these, the runs added for the analysis of the shells (methods run: r²SCAN) used 12 vCPU-minutes.", "Of these, the runs added for the analysis of the Fermi level (methods run: r²SCAN) used 7.5 vCPU-minutes.", "A calculation may also rest on runs that weren't added for it."]}}